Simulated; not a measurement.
{"formula": "FrK2Br3", "space_group": "P-3m1", "property": "Bader charges", "method": {"name": "r²SCAN+rVV10, with Bader's analysis of the density", "program": "our DFT code", "known_error": "In our tests on over 100 crystals, our DFT code's and VASP's mean charges of an element differed by 0.01 e in the median, and by about 0.3 e at most, in perchlorates, where our DFT code's match a calculation with all the electrons."}, "notes": ["A Bader charge is not an oxidation state: in a salt it's usually smaller, and in an alloy it also counts how the atoms share the space.", "Our own script averages the atoms' charges, and gives any maximum of the density on a bond between two like atoms of a non-metal or metalloid to those atoms.", "The values leave out spin–orbit coupling.", "The remaining notes are on the crystal's structure and ground state.", "Rough estimates, from structures that learned potentials relaxed, put some other structures of this formula higher, and DFT didn't calculate them.", "Nearly all the compounds of Fr from which the hull is built are copies of like elements' compounds, so a missing competing phase is likelier than usual.", "The gap of a halide in r²SCAN+rVV10 is typically 25 to 35% too narrow, by our tests.", "With spin–orbit coupling a gap in r²SCAN+rVV10 is usually too narrow, so it needn't be nearer the real one than the gap without."], "values": {"mean_charges_e": {"Fr": 0.83, "K": 0.84, "Br": -0.84}, "mean_basin_volumes_Å3": {"Fr": 44.8, "K": 22.4, "Br": 48.1}}, "structure": {"cell": {"a": 4.764, "c": 12.02}, "sites": [["Fr", "1a", 0, 0, 0], ["K", "2d", "1/3", "2/3", 0.3485], ["Br", "1b", 0, 0, 0.5], ["Br", "2d", "1/3", "2/3", 0.8023]], "relaxed_in": "r²SCAN+rVV10", "starting_structure": "a guess, made by putting other elements into another crystal's structure, with its cell estimated from like compounds, by learned potentials and a fit to DFT's volumes"}, "ground_state": {"method": "r²SCAN+rVV10", "program": "our DFT code", "energy_above_hull_meV_per_atom": 29, "magnetic_order": "none"}, "run_times": {"this_property": ["Our DFT code, r²SCAN+rVV10 single point with Bader charges (6 atoms, 192 k-points): 23 s on 4 vCPUs (Intel Xeon)."]}}